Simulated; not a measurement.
{"material": "Cmcm YGe₃(010) on R3m MoS₂(0001)", "family": "metals on semiconductors and insulators", "design": {"substrate": "MoS2 R3m", "film": "YGe3", "fit": 1}, "method": "One abrupt interface between two stoichiometric slabs in vacuum, at 0 K, with the film strained to the substrate. Indices are on the axes of each space group's standard setting. Each crystal was relaxed beforehand in r²SCAN+rVV10 in VASP. The learned potential PET-MAD ranked its faces and endings, and with D3 chose the arrangement, and but for magnetic metals and some other magnets set the film's thinning and inner displacements and each slab's far face, which DFT holds as they are. r²SCAN+rVV10 in our DFT code (PAW, 480 eV, dipole correction) relaxed up to 6 Å on each side of the interface, and the same atoms of each slab alone, for up to three pairs of endings. The values are those of the pair with the highest work of separation less the cost of its two cuts, which is the potential's less what the bare slabs gain in DFT. Band edges are those of the unstrained bulk crystals in HSE06, plus any spin–orbit shift from r²SCAN in VASP, lined up by the atoms' potentials in each slab's middle, and followed to the interface along any field there.", "check_against_measurements": {"summary": "The barriers were compared with published measurements on 249 pairs, whatever face was measured and with a pair's two barriers related by its measured gap, and were 0.45 eV off for electrons and 0.53 for holes (root mean square), with the largest misses on wide gaps. Their differences between two substrates under one metal beat predicting none, though for electrons only narrowly without the gaps of over 5 eV, but those between two metals on one substrate didn't: they were 0.44 eV off against 0.38, though 70% of those measured at 0.2 eV or more had the right sign. The works were compared with those of 62 pairs, mostly from liquid drops on ceramics or glass and then raised by 28% (the median by which the solid metals' calculated surface energies exceed their liquids' measured surface tensions), and were 0.76 J/m² too high on average, most of all on nitrides, SiC and diamond, and their differences were worse than predicting none (1.04 against 0.54 J/m²). The dipole is unchecked. Where two metals' barriers were calculated to differ by 0.65 eV or more, the measured difference was typically a third of that, so a ranking of metals is the calculation's, and may not hold in real contacts. The 25 electron barriers that were calculated at 0.6 eV or less, with 1.5 eV or more for holes, were 0.5 eV too low on average. About a fifth of the library was added after this comparison: most of its magnets, ordered alloys and semimetals, every crystal of over 24 atoms, and those with Pr, Nd or a noble gas. Eleven electron barriers with those metals, seven of them Cr's, were then 0.77 eV off, or 0.43 without Cr on BN, which was 2.2 eV too low. Three more were stopped unfinished.", "properties": {"electron barrier": {"bar": "missed, with an error in a change of substrate of 0.63 eV, against a bar of 0.40 and 1.31 for predicting no change", "least_change_taken_as_resolved": "0.65 eV"}, "hole barrier": {"bar": "missed, with an error in a change of substrate of 0.80 eV, against a bar of 0.40 and 1.71 for predicting no change", "least_change_taken_as_resolved": "0.8 eV"}}, "failed": {"a barrier's change between two metals on one substrate": "an error of 0.44 eV, against a bar of 0.40 and 0.38 for predicting no change", "work of separation": "an error in a change of 1.04 J/m², against a bar of 0.45 and 0.54 for predicting no change"}}, "known_limit": "Against measurements of liquid metals on crystals with a gap, this method's works of separation did worse than predicting no change. They are those of ideal, clean faces, and can be many times the measured ones, above all on diamond, SiC and nitrides. Our DFT code often warns that a k-mesh, which is shifted off Γ, lacks the crystal's symmetry. For 107 bulk crystals with that warning, the HSE06 gaps were within 0.1 eV of VASP's. Its effect on the slabs is untested.", "warnings": ["Nothing tests how far the two crystals would react in time, or whether this interface could be grown. Other faces, endings or oxygen contents can give very different values."], "substrate": {"formula": "MoS2", "space_group": "R3m", "lattice_lengths_A": [3.178, 3.178, 18.608], "face": "(0001)", "cells_in_the_ending": 1, "outer_planes_before_relaxing": "S, Mo at 1.6 Å", "on_the_relaxed_bare_face": "each element's outermost atom lies at a depth of 0.0 Å for S and 1.6 Å for Mo", "hse06_gap_eV": 1.41, "r2scan_rvv10_gap_without_spin_orbit_coupling_eV": 1.02, "spin_orbit_coupling_included": true, "bare_ionisation_energy_eV": 5.74, "bare_electron_affinity_eV": 4.33}, "film": {"formula": "YGe3", "space_group": "Cmcm", "lattice_lengths_A": [3.998, 21.045, 3.886], "face": "(010)", "cells_in_the_ending": 1, "outer_planes_before_relaxing": "Y, Ge at 1.0 Å, Ge at 2.6 Å", "on_the_relaxed_bare_face": "each element's outermost atom lies at a depth of 0.0 Å for Y and 0.6 Å for Ge", "note": "The lattice lengths are the unstrained crystal's, and the bare levels the strained film's.", "bare_work_function_eV": 2.75}, "fit": "5 cells of YGe₃(010) on 9 of MoS₂(0001), with [101] along [10-10], in 78.7 Å² and 188 atoms; the film is strained by +3.1% and −1.7% in the plane and −0.2% along its normal", "values": {"electron_barrier_eV": 0.44, "hole_barrier_eV": 0.97, "work_of_separation_J_per_m2": 1.37, "shortest_distance_across_A": 2.79, "interface_dipole_eV": -2.02}, "standard_errors": {}, "definitions": {"electron_barrier_eV": "The substrate's conduction edge less the Fermi level.", "hole_barrier_eV": "The Fermi level less the substrate's valence edge.", "work_of_separation_J_per_m2": "The energy to part the interface into two relaxed slabs, with the film still strained.", "shortest_distance_across_A": "The shortest distance between an atom of the substrate and one of the film.", "interface_dipole_eV": "How far joining raises the film's levels against the substrate's, from where a common vacuum level puts them."}, "search": ["the learned potential PET-MAD, with D3's dispersion, relaxed 30 placings of 3 pairs of endings, and has a work of separation of 1.68 J/m² for this one", "MoS₂ ends, before relaxing and in one cell of its face, in S, Mo at 1.6 Å", "YGe₃ ends, before relaxing and in one cell of its face, in Y, Ge at 1.0 Å, Ge at 2.6 Å"], "other_endings": ["in the same DFT with YGe₃ ending in Ge₂, Ge₂ at 2.5 Å, which ranks 0.94 J/m² behind: electron barrier 0.71 eV, hole barrier 0.71 eV, dipole −0.23 eV and work of separation 0.40 J/m², with a bare work function of 4.80 eV for YGe₃ and Ge–S nearest across (its joined cell's furthest atom, of Ge, moved 0.11 Å)", "in the same DFT with YGe₃ ending in Ge₂, Y at 2.3 Å, which ranks 0.97 J/m² behind: electron barrier 0.75 eV, hole barrier 0.66 eV, dipole −0.17 eV and work of separation 0.30 J/m², with a bare work function of 4.91 eV for YGe₃ and Ge–S nearest across (its joined cell's furthest atom, of Ge, moved 2.10 Å; less sure, for a rearranged joined cell and a rearranged bare slab)"], "bonding": "shortest distance across 2.79 Å (Y–S, the film's atom first); contacts within 1.17 times their covalent radii and 0.7 Å of both atoms' shortest: Y–S 16.5 per nm² at 2.79–3.39 Å", "structure": {"cell_A": [[0.0, 5.504, 0.0], [-14.299, -2.752, 0.0], [0.0, 0.0, 56.0]], "symbols": "S Mo S S Mo S S Mo S S Mo S S Mo S S Mo S S Mo S S Mo S S Mo S S Mo S S Mo S S Mo S S Mo S S Mo S S Mo S S Mo S S Mo S S Mo S S Mo S S Mo S S Mo S S Mo S S Mo S S Mo S S Mo S S Mo S S Mo S S Mo S S Mo S S Mo S S Mo S S Mo S S Mo S S Mo S S Mo S S Mo S Ge Ge Ge Ge Y Ge Ge Y Ge Ge Ge Ge Y Ge Ge Y Ge Ge Ge Ge Y Ge Ge Y Ge Ge Ge Ge Y Ge Ge Y Ge Ge Ge Ge Y Ge Ge Y Ge Ge Ge Ge Y Ge Ge Y Ge Ge Ge Ge Y Ge Ge Y Ge Ge Ge Ge Y Ge Ge Y Ge Ge Ge Ge Y Ge Ge Y Ge Ge Ge Ge Y Ge Ge Y", "substrate_atoms": 108, "positions_from_the_learned_potential_A": [[-11.12, 0.93, 6.71], [-11.12, 2.76, 8.26], [-11.12, 0.93, 9.82], [-12.71, 0.0, 12.85], [-12.71, 1.83, 14.41], [-12.71, 0.0, 15.96], [-12.71, 1.83, 19.06], [-11.12, 0.92, 20.61], [-12.71, 1.83, 22.16], [-11.12, 0.92, 25.17], [-11.12, 2.77, 26.75], [-11.12, 0.9, 28.27], [-7.95, 0.93, 6.71], [-7.95, 2.76, 8.26], [-7.95, 0.93, 9.82], [-9.53, 0.0, 12.85], [-9.53, 1.83, 14.41], [-9.53, 0.0, 15.96], [-9.53, 1.83, 19.06], [-7.94, 0.92, 20.61], [-9.53, 1.83, 22.16], [-7.93, 0.9, 25.17], [-7.96, 2.75, 26.74], [-7.93, 0.9, 28.26], [-9.53, -1.83, 6.71], [-9.54, 0.01, 8.26], [-9.53, -1.82, 9.82], [-11.12, 2.75, 12.85], [-11.12, -0.92, 14.41], [-11.12, 2.75, 15.96], [-11.12, -0.92, 19.06], [-9.53, 3.67, 20.61], [-11.12, -0.92, 22.16], [-9.54, 3.65, 25.15], [-9.54, -0.04, 26.72], [-9.52, 3.67, 28.37], [-4.77, 0.93, 6.71], [-4.77, 2.76, 8.26], [-4.77, 0.93, 9.82], [-6.36, 0.0, 12.85], [-6.36, 1.83, 14.41], [-6.36, 0.0, 15.96], [-6.36, 1.83, 19.06], [-4.77, 0.92, 20.61], [-6.36, 1.83, 22.16], [-4.75, 0.91, 25.18], [-4.78, 2.74, 26.75], [-4.76, 0.9, 28.33], [-6.36, 3.68, 6.71], [-6.36, 0.01, 8.26], [-6.36, 3.68, 9.82], [-7.94, 2.75, 12.85], [-7.94, -0.92, 14.41], [-7.94, 2.75, 15.96], [-7.94, -0.92, 19.06], [-6.36, 3.67, 20.61], [-7.94, -0.92, 22.16], [-6.35, 3.65, 25.16], [-6.33, -0.03, 26.74], [-6.4, 3.66, 28.33], [-1.59, 0.93, 6.71], [-1.59, 2.76, 8.26], [-1.59, 0.93, 9.82], [-3.18, 0.0, 12.85], [-3.18, 1.83, 14.41], [-3.18, 0.0, 15.96], [-3.18, 1.83, 19.06], [-1.59, 0.92, 20.61], [-3.18, 1.83, 22.16], [-1.59, 0.89, 25.16], [-1.61, 2.72, 26.74], [-1.53, 0.92, 28.34], [-3.18, 3.68, 6.71], [-3.18, 0.01, 8.26], [-3.18, 3.68, 9.82], [-4.77, 2.75, 12.85], [-4.77, 4.59, 14.41], [-4.77, 2.75, 15.96], [-4.77, -0.92, 19.06], [-3.18, 3.67, 20.61], [-4.77, -0.92, 22.16], [-3.19, 3.66, 25.18], [-3.16, -0.01, 26.76], [-3.18, 3.64, 28.33], [-12.71, -1.83, 6.71], [-12.71, 0.01, 8.26], [-12.71, -1.82, 9.82], [-0.0, 0.0, 12.85], [-0.0, 1.83, 14.41], [-14.3, -2.75, 15.96], [-0.0, 1.83, 19.06], [-12.71, -1.83, 20.61], [-14.3, -0.92, 22.16], [-12.7, -1.86, 25.15], [-12.7, -0.04, 26.72], [-12.73, -1.84, 28.35], [-0.0, 3.68, 6.71], [-0.0, 0.01, 8.26], [-0.0, 3.68, 9.82], [-1.59, 2.75, 12.85], [-1.59, 4.59, 14.41], [-1.59, 2.75, 15.96], [-1.59, 4.59, 19.06], [-0.0, 3.67, 20.61], [-1.59, 4.59, 22.16], [-0.01, 3.65, 25.17], [-14.28, 2.75, 26.74], [-0.01, 3.65, 28.26], [-9.71, -1.75, 49.29], [-12.56, -1.75, 49.27], [-9.7, -1.74, 46.8], [-12.59, -1.74, 46.77], [-11.14, -0.37, 44.51], [-11.14, 2.38, 43.54], [-12.57, -1.75, 41.96], [-9.71, -1.75, 41.0], [-11.14, 2.38, 38.75], [-11.14, -0.38, 38.72], [-11.14, 2.38, 36.29], [-11.15, -0.37, 36.26], [-12.57, -1.75, 34.03], [-9.71, -1.76, 33.06], [-11.13, -0.32, 31.47], [-8.26, -0.42, 30.66], [-1.13, 1.0, 49.29], [-3.98, 1.0, 49.27], [-1.12, 1.01, 46.8], [-4.01, 1.01, 46.77], [-2.56, 2.38, 44.51], [-2.56, -0.37, 43.54], [-3.99, 1.0, 41.96], [-1.13, 1.0, 41.0], [-2.56, -0.37, 38.75], [-2.56, 2.37, 38.72], [-2.56, -0.37, 36.29], [-2.57, 2.38, 36.26], [-3.99, 1.0, 34.03], [-1.13, 1.0, 33.07], [-2.54, 2.41, 31.46], [-13.98, -0.41, 30.66], [-12.57, 1.0, 49.29], [-1.12, 3.75, 49.27], [-12.56, 1.01, 46.8], [-1.15, 3.77, 46.77], [-14.0, 2.38, 44.51], [-14.0, -0.37, 43.54], [-1.13, 3.75, 41.96], [-12.57, 1.0, 41.0], [-14.0, -0.37, 38.75], [-14.0, 2.37, 38.72], [-14.0, -0.37, 36.29], [-14.01, 2.38, 36.26], [-1.14, 3.76, 34.03], [-12.57, 1.01, 33.09], [-14.01, 2.35, 31.46], [-11.16, 2.46, 30.54], [-6.85, 1.0, 49.29], [-9.7, 1.0, 49.27], [-6.84, 1.01, 46.8], [-9.73, 1.01, 46.77], [-8.28, 2.38, 44.51], [-8.28, -0.37, 43.54], [-9.71, 1.0, 41.96], [-6.85, 1.0, 41.0], [-8.28, -0.37, 38.75], [-8.28, 2.37, 38.72], [-8.28, -0.37, 36.29], [-8.29, 2.38, 36.26], [-9.71, 1.0, 34.03], [-6.85, 1.01, 33.1], [-8.27, 2.35, 31.46], [-5.39, 2.4, 30.62], [-3.99, 3.75, 49.29], [-6.84, 3.75, 49.27], [-3.98, 3.76, 46.8], [-6.87, 3.77, 46.77], [-5.42, -0.37, 44.51], [-5.42, 2.38, 43.54], [-6.85, 3.75, 41.96], [-3.99, 3.75, 41.0], [-5.42, 2.38, 38.75], [-5.42, -0.38, 38.72], [-5.42, 2.38, 36.29], [-5.43, -0.37, 36.26], [-6.85, 3.76, 34.04], [-3.99, 3.75, 33.09], [-5.43, -0.36, 31.49], [-2.62, -0.33, 30.6]], "relaxed_positions_A": [[-11.12, 0.93, 6.71], [-11.12, 2.76, 8.26], [-11.12, 0.93, 9.82], [-12.71, 0.0, 12.85], [-12.71, 1.83, 14.41], [-12.71, 0.0, 15.96], [-12.71, 1.83, 19.06], [-11.12, 0.92, 20.61], [-12.71, 1.83, 22.16], [-11.12, 0.93, 25.23], [-11.13, 2.83, 26.75], [-11.12, 0.93, 28.26], [-7.95, 0.93, 6.71], [-7.95, 2.76, 8.26], [-7.95, 0.93, 9.82], [-9.53, 0.0, 12.85], [-9.53, 1.83, 14.41], [-9.53, 0.0, 15.96], [-9.53, 1.83, 19.06], [-7.94, 0.92, 20.61], [-9.53, 1.83, 22.16], [-7.94, 0.9, 25.21], [-7.95, 2.77, 26.75], [-7.94, 0.9, 28.29], [-9.53, -1.83, 6.71], [-9.54, 0.01, 8.26], [-9.53, -1.82, 9.82], [-11.12, 2.75, 12.85], [-11.12, -0.92, 14.41], [-11.12, 2.75, 15.96], [-11.12, -0.92, 19.06], [-9.53, 3.67, 20.61], [-11.12, -0.92, 22.16], [-9.53, 3.64, 25.17], [-9.52, -0.08, 26.74], [-9.49, 3.66, 28.42], [-4.77, 0.93, 6.71], [-4.77, 2.76, 8.26], [-4.77, 0.93, 9.82], [-6.36, 0.0, 12.85], [-6.36, 1.83, 14.41], [-6.36, 0.0, 15.96], [-6.36, 1.83, 19.06], [-4.77, 0.92, 20.61], [-6.36, 1.83, 22.16], [-4.77, 0.91, 25.2], [-4.78, 2.75, 26.75], [-4.78, 0.92, 28.34], [-6.36, 3.68, 6.71], [-6.36, 0.01, 8.26], [-6.36, 3.68, 9.82], [-7.94, 2.75, 12.85], [-7.94, -0.92, 14.41], [-7.94, 2.75, 15.96], [-7.94, -0.92, 19.06], [-6.36, 3.67, 20.61], [-7.94, -0.92, 22.16], [-6.35, 3.65, 25.18], [-6.34, -0.04, 26.75], [-6.38, 3.65, 28.36], [-1.59, 0.93, 6.71], [-1.59, 2.76, 8.26], [-1.59, 0.93, 9.82], [-3.18, 0.0, 12.85], [-3.18, 1.83, 14.41], [-3.18, 0.0, 15.96], [-3.18, 1.83, 19.06], [-1.59, 0.92, 20.61], [-3.18, 1.83, 22.16], [-1.58, 0.89, 25.18], [-1.59, 2.72, 26.74], [-1.55, 0.9, 28.35], [-3.18, 3.68, 6.71], [-3.18, 0.01, 8.26], [-3.18, 3.68, 9.82], [-4.77, 2.75, 12.85], [-4.77, 4.59, 14.41], [-4.77, 2.75, 15.96], [-4.77, -0.92, 19.06], [-3.18, 3.67, 20.61], [-4.77, -0.92, 22.16], [-3.18, 3.67, 25.2], [-3.17, 0.01, 26.75], [-3.16, 3.67, 28.32], [-12.71, -1.83, 6.71], [-12.71, 0.01, 8.26], [-12.71, -1.82, 9.82], [0.0, 0.0, 12.85], [0.0, 1.83, 14.41], [-14.3, -2.75, 15.96], [0.0, 1.83, 19.06], [-12.71, -1.83, 20.61], [-14.3, -0.92, 22.16], [-12.71, -1.86, 25.16], [-12.72, -0.07, 26.74], [-12.75, -1.84, 28.41], [-0.0, 3.68, 6.71], [-0.0, 0.01, 8.26], [-0.0, 3.68, 9.82], [-1.59, 2.75, 12.85], [-1.59, 4.59, 14.41], [-1.59, 2.75, 15.96], [-1.59, 4.59, 19.06], [0.0, 3.67, 20.61], [-1.59, 4.59, 22.16], [0.0, 3.65, 25.2], [-14.28, 2.76, 26.75], [-0.0, 3.65, 28.29], [-9.7, -1.74, 49.37], [-12.55, -1.74, 49.36], [-9.69, -1.73, 46.89], [-12.59, -1.73, 46.86], [-11.14, -0.37, 44.59], [-11.14, 2.39, 43.63], [-12.56, -1.74, 42.05], [-9.71, -1.74, 41.08], [-11.14, 2.38, 38.84], [-11.13, -0.37, 38.81], [-11.14, 2.39, 36.37], [-11.14, -0.36, 36.34], [-12.56, -1.74, 34.1], [-9.72, -1.75, 33.13], [-11.13, -0.33, 31.55], [-8.27, -0.38, 30.75], [-1.12, 1.01, 49.37], [-3.97, 1.01, 49.36], [-1.11, 1.02, 46.89], [-4.01, 1.02, 46.86], [-2.56, 2.39, 44.59], [-2.56, -0.37, 43.63], [-3.99, 1.01, 42.05], [-1.13, 1.01, 41.08], [-2.56, -0.37, 38.84], [-2.55, 2.38, 38.81], [-2.56, -0.37, 36.37], [-2.56, 2.39, 36.34], [-3.98, 1.0, 34.11], [-1.13, 1.01, 33.15], [-2.55, 2.4, 31.56], [-13.98, -0.38, 30.75], [-12.56, 1.01, 49.37], [-1.11, 3.76, 49.36], [-12.55, 1.02, 46.89], [-1.15, 3.77, 46.86], [-14.0, 2.39, 44.59], [-14.0, -0.37, 43.63], [-1.13, 3.76, 42.05], [-12.57, 1.01, 41.08], [-14.0, -0.37, 38.84], [-13.99, 2.38, 38.81], [-14.0, -0.37, 36.37], [-14.0, 2.39, 36.34], [-1.12, 3.76, 34.1], [-12.57, 1.01, 33.16], [-14.0, 2.37, 31.55], [-11.15, 2.43, 30.64], [-6.84, 1.01, 49.37], [-9.69, 1.01, 49.36], [-6.83, 1.02, 46.89], [-9.73, 1.02, 46.86], [-8.28, 2.39, 44.59], [-8.28, -0.37, 43.63], [-9.7, 1.01, 42.05], [-6.85, 1.01, 41.08], [-8.28, -0.37, 38.84], [-8.27, 2.38, 38.81], [-8.28, -0.37, 36.37], [-8.28, 2.39, 36.34], [-9.71, 1.0, 34.1], [-6.85, 1.02, 33.17], [-8.26, 2.37, 31.55], [-5.4, 2.39, 30.74], [-3.98, 3.76, 49.37], [-6.83, 3.76, 49.36], [-3.97, 3.77, 46.89], [-6.87, 3.77, 46.86], [-5.42, -0.37, 44.59], [-5.42, 2.39, 43.63], [-6.84, 3.76, 42.05], [-3.99, 3.76, 41.08], [-5.42, 2.38, 38.84], [-5.41, -0.37, 38.81], [-5.42, 2.39, 36.37], [-5.42, -0.36, 36.34], [-6.85, 3.77, 34.11], [-3.99, 3.75, 33.17], [-5.43, -0.37, 31.58], [-2.6, -0.34, 30.71]], "largest_force_eV_per_A": 0.067}, "run_times": ["structure search with the learned potential PET-MAD and D3 (188 atoms): 224 s on 16 vCPUs (AMD EPYC).", "r²SCAN+rVV10 potentials and edges of a bulk crystal in our DFT code (3 atoms): 9 s on 16 vCPUs (AMD EPYC).", "HSE06 band edges of a bulk crystal in our DFT code (3 atoms): 17 s on 16 vCPUs (AMD EPYC).", "r²SCAN+rVV10 relaxation of a slab in our DFT code, 5 runs (80 to 188 atoms): 50 to 1,736 s each on 16 vCPUs (AMD EPYC, Intel Xeon).", "r²SCAN+rVV10 single point of a slab in our DFT code, 3 runs (188 atoms): 154 to 223 s each on 60 vCPUs (Intel Xeon).", "r²SCAN+rVV10 single point of a slab in our DFT code, 2 runs (80 to 108 atoms): 78 to 132 s each on 16 vCPUs (Intel Xeon).", "r²SCAN+rVV10 relaxation of a slab in our DFT code, 2 runs (80 atoms): 627 to 1,238 s each on 16 vCPUs (Intel Xeon).", "r²SCAN+rVV10 single point of a slab in our DFT code, 2 runs (80 atoms): 292 to 337 s each on 16 vCPUs (Intel Xeon)."]}